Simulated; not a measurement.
{"formula": "Ac2VN3", "space_group": "C2/c", "property": "plasma frequency and Fermi velocity", "method": {"name": "r²SCAN", "program": "The DFT code and BoltzTraP2 26.3.1", "known_error": "In our tests on 28 metals, its plasma frequencies missed the measured ones by 13% in the median and were mostly too high, most of all in the magnets Fe and FeSn, at 1.7 and 2.6 times the measured."}, "notes": ["BoltzTraP2 interpolated the bands from 438 irreducible k-points. The sums over the Fermi surface are at 300 K, without spin–orbit coupling. The plasma frequency is Drude's, unscreened. All electrons are taken to have one mean free path λ, which isn't calculated. Correlations that make electrons heavier are left out.", "These are the figures of the magnetic order that is given, and can change much with that order.", "The remaining notes are on the crystal's structure and ground state.", "r²SCAN can give a metal moments that are too large, or that the real one lacks, and can choose the wrong order."], "caution": "The crystal's structure or ground state is in some doubt; see the notes after the results.", "values": {"plasma_frequency_eV": 1.65, "rms_fermi_velocity_1e5_m_per_s": 2.05, "resistivity_times_mean_free_path_1e-16_ohm_m2": 40.7, "lowest_plasma_frequency_eV": 1.14, "highest_plasma_frequency_eV": 2.03, "resistivity_times_mean_free_path_along_best_axis_1e-16_ohm_m2": 29.4, "resistivity_times_mean_free_path_along_worst_axis_1e-16_ohm_m2": 70.0, "spin_polarisation_of_current_percent": -2}, "structure": {"cell": {"a": 5.624, "b": 11.4, "c": 12.546, "beta": 93.23}, "sites": [["Ac", "8f", 0.2261, 0.198, 0.3503], ["Ac", "8f", 0.236, 0.1092, 0.9285], ["V", "8f", 0.2203, 0.4965, 0.3271], ["N", "4e", 0, 0.3861, 0.25], ["N", "4e", 0, 0.994, 0.25], ["N", "8f", 0.1983, 0.341, 0.8632], ["N", "8f", 0.2369, 0.0885, 0.5477]], "relaxed_in": "r²SCAN", "starting_structure": "a guess, made by putting other elements into another crystal's structure, and relaxing or resizing it with learned potentials"}, "ground_state": {"method": "r²SCAN", "program": "dft", "energy_above_hull_meV_per_atom": 0, "magnetic_order": "ferromagnetic", "kind_of_order_is_decided_in_this_method": false}, "notes_on_the_results": {"notes": ["The plasma frequency is 2.03 eV along b, 1.66 at 12° from the normal to the bc plane and 1.14 at 12° from c, with a root mean square of 1.65.", "The resistivity times λ is 29.4 × 10⁻¹⁶ Ω m² along b, 39.5 at 12° from the normal to the bc plane and 70.0 at 12° from c, with a harmonic mean of 40.7.", "The mean plasma frequency is 1.16 eV for the majority spin and 1.18 eV for the minority spin, which add in squares. In these sums the two spins have 0.22 and 0.19 states per eV and atom, with root-mean-square velocities of 1.95 and 2.16 × 10⁵ m/s. With one relaxation time, the current's spin polarisation is 2%, in favour of the minority spin.", "The remaining notes are on the crystal's structure and ground state.", "The magnetic order is undecided, since the lowest states are too close to rank with confidence."]}, "run_times": {"this_property": ["r²SCAN single point with band energies, 5 runs (24 atoms, 240 k-points, spin-polarised): from 4.3 min (bands at 64 k-points) to 10 min (bands at 438 k-points) on 16 vCPUs, summing to 36 min.", "BoltzTraP2, band interpolation and Boltzmann transport, 3 runs (24 atoms, 17 bands): from 4 s (64 irreducible k-points) to 7 s (438 irreducible k-points) on 4 vCPUs (AMD EPYC), summing to 17 s.", "Together these used 9.7 vCPU-hours."]}}